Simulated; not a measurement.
{"formula": "SnSb11", "space_group": "P3m1", "property": "plasma frequency and Fermi velocity", "method": {"name": "r²SCAN+rVV10", "program": "The DFT code and BoltzTraP2 26.3.1", "known_error": "In our tests on 28 metals, its plasma frequencies missed the measured ones by 13% in the median and were mostly too high, most of all in the magnets Fe and FeSn, at 1.7 and 2.6 times the measured."}, "notes": ["BoltzTraP2 interpolated the bands from 3186 irreducible k-points. The sums over the Fermi surface are at 300 K, without spin–orbit coupling. The plasma frequency is Drude's, unscreened. All electrons are taken to have one mean free path λ, which isn't calculated. Correlations that make electrons heavier are left out."], "values": {"plasma_frequency_eV": 3.03, "rms_fermi_velocity_1e5_m_per_s": 6.73, "resistivity_times_mean_free_path_1e-16_ohm_m2": 38.2, "lowest_plasma_frequency_eV": 2.68, "highest_plasma_frequency_eV": 3.19, "resistivity_times_mean_free_path_along_best_axis_1e-16_ohm_m2": 34.3, "resistivity_times_mean_free_path_along_worst_axis_1e-16_ohm_m2": 49.5}, "structure": {"cell": {"a": 4.291, "c": 22.891}, "sites": [["Sn", "1a", 0, 0, 0], ["Sb", "1a", 0, 0, 0.2324], ["Sb", "1a", 0, 0, 0.5006], ["Sb", "1a", 0, 0, 0.7346], ["Sb", "1b", "1/3", "2/3", 0.064], ["Sb", "1b", "1/3", "2/3", 0.3334], ["Sb", "1b", "1/3", "2/3", 0.5678], ["Sb", "1b", "1/3", "2/3", 0.8342], ["Sb", "1c", "2/3", "1/3", 0.1648], ["Sb", "1c", "2/3", "1/3", 0.4007], ["Sb", "1c", "2/3", "1/3", 0.6673], ["Sb", "1c", "2/3", "1/3", 0.9023]], "relaxed_in": "r²SCAN+rVV10", "starting_structure": "a guess, made by putting other elements into another crystal's structure, and relaxing or resizing it with learned potentials"}, "ground_state": {"method": "r²SCAN+rVV10", "program": "dft", "energy_above_hull_meV_per_atom": 6, "magnetic_order": "none"}, "notes_on_the_results": {"notes": ["The plasma frequency is 3.19 eV in the ab plane and 2.68 along c, with a root mean square of 3.03. On their own k-mesh, these sums have 0.24 states per eV and atom at the Fermi level.", "The resistivity times λ is 34.3 × 10⁻¹⁶ Ω m² in the ab plane and 49.5 along c, with a harmonic mean of 38.2."]}, "run_times": {"this_property": ["r²SCAN+rVV10 single point with band energies, 12 runs (12 atoms, 162 k-points): from 11 s (bands at 32 k-points) to 2.1 min (bands at 1,593 k-points) on 16 vCPUs (AMD EPYC), summing to 12 min.", "BoltzTraP2, band interpolation and Boltzmann transport, 5 runs (12 atoms, 7 bands): from 3 s (32 irreducible k-points) to 9 s (1,117 irreducible k-points) on 4 vCPUs (AMD EPYC), summing to 27 s.", "BoltzTraP2, band interpolation and Boltzmann transport (12 atoms, 7 bands, 3,186 irreducible k-points): 51 s on 32 vCPUs (AMD EPYC).", "Together these used 3.8 vCPU-hours."]}}